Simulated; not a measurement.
{"formula": "LuTeCl", "space_group": "Pmmn", "property": "band gap", "method": {"name": "HSE06, without phonons or spin–orbit coupling, but for the values that name the coupling", "program": "dft", "known_error": "In our tests on 150 semiconductors to which it gave 1 to 4 eV, HSE06 missed the measured gap by 0.3 eV on average, and was up to about 1 eV too narrow in ionic ones."}, "notes": ["The change that spin–orbit coupling makes to the gap is from HSE06 made self-consistent with it.", "In our tests on 16 gaps under 4 eV, HSE06 with the coupling was 0.2 eV narrower than measured on average, and it can be 1 eV narrower in an ionic crystal.", "Coordinates of k are in the reciprocal axes of the conventional cell."], "values": {"band_gap_eV": 1.79, "gap_type": "indirect", "valence_top_at": "zone-boundary point k = (0, 0, 0.5)", "conduction_bottom_at": "zone-boundary point k = (0.5, 0, 0)", "least_direct_gap_eV": 2.1, "least_direct_gap_at": "Γ", "band_gap_with_spin_orbit_eV": 1.7, "least_direct_gap_with_spin_orbit_eV": 2.01}, "structure": {"origin_choice": 2, "cell": {"a": 4.04, "b": 5.956, "c": 7.769}, "sites": [["Lu", "2a", 0.25, 0.25, 0.1518], ["Te", "2b", 0.25, 0.75, 0.1373], ["Cl", "2b", 0.25, 0.75, 0.6363]], "relaxed_in": "r²SCAN+rVV10", "starting_structure": "a guess, made by putting other elements into a structure that a learned potential had relaxed, and scaling its cell"}, "ground_state": {"method": "r²SCAN+rVV10", "program": "dft", "energy_above_hull_meV_per_atom": 40, "band_gap_eV": 1.38, "band_gap_with_spin_orbit_eV": 1.3, "magnetic_order": "none"}, "run_times": {"this_property": ["HSE06 single point with band energies (6 atoms, 108 k-points, bands at 2 k-points): 39 s on 16 vCPUs (Intel Xeon).", "HSE06 single point (6 atoms, 24 k-points): 7 s on 16 vCPUs (Intel Xeon).", "HSE06+SOC single point (6 atoms, 24 k-points): 57 s on 16 vCPUs (Intel Xeon).", "Together these used 27 vCPU-minutes."]}}